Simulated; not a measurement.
{"series": "The (110) films of W (bcc), with Cl on the upper face", "what_changes": "the thickness", "about": "These values are gathered from the members' own records, and the series may have further members that aren't given here. A pair of members is compared in the methods that have both. The methods disagree on it if two put it in opposite orders, each by more than any stated margin, and it's otherwise too close to tell if one is within that margin. Signs are counted likewise. A percentage is null where the mean size is within the margin. Agreement between methods doesn't show that they're right.", "quantities": [{"quantity": "the ballistic conductance per area along [1-1-1], in 1/(fΩ m²)", "methods_and_checks": ["Plane-wave DFT in VASP, for perfect, free-standing cuts through the crystal, relaxed in r²SCAN, and scaled to each other method's lattice. The cover has one atom in every 2 repeats of the bare film, or 7.0 per nm². It's perfectly ordered, so it changes the bands but scatters nothing. Its atoms lie 3.2 Å apart, in rows that are 4.5 Å apart and run at 55° to [1-1-1] and 0° to [001]. PBEsol+SOC has spin–orbit coupling. Sizes are nominal. The ballistic conductance counts the open channels at 300 K, and isn't a resistivity. It hasn't been checked against measurements."], "members": [{"member": "0.67 nm, of W6Cl", "note": "Cl atoms this close in their rows probably repel one another, so they bind more weakly than in a sparser cover, and their overlap may be much of the change in conductance.", "r²SCAN": 1.03, "PBEsol": 1.08, "RPBE": 1.03, "PBEsol+SOC": 0.944}, {"member": "1.12 nm, of W10Cl", "note": "Cl atoms this close in their rows probably repel one another, so they bind more weakly than in a sparser cover, and their overlap may be much of the change in conductance.", "r²SCAN": 0.858, "PBEsol": 0.89, "RPBE": 0.835, "PBEsol+SOC": 0.803}], "agreement": {"margin": 0.03, "all methods": {"on_each_member's_sign": {"agree": 2, "disagree": 0}, "on_each_pair's_order": {"agree": 1, "disagree": 0}}, "PBEsol against r²SCAN": {"on_each_member's_sign": {"agree": 2, "disagree": 0}, "on_each_pair's_order": {"agree": 1, "disagree": 0}, "mean_difference": 0.041, "mean_absolute_difference_as_percent_of_the_mean_size": 4.3, "mean_absolute_difference_in_changes_between_members_as_percent_of_their_mean_size": 10.5}, "RPBE against r²SCAN": {"on_each_member's_sign": {"agree": 2, "disagree": 0}, "on_each_pair's_order": {"agree": 1, "disagree": 0}, "mean_difference": -0.0115, "mean_absolute_difference_as_percent_of_the_mean_size": 1.2, "mean_absolute_difference_in_changes_between_members_as_percent_of_their_mean_size": 13.4}, "PBEsol+SOC against r²SCAN": {"on_each_member's_sign": {"agree": 2, "disagree": 0}, "on_each_pair's_order": {"agree": 1, "disagree": 0}, "mean_difference": -0.0705, "mean_absolute_difference_as_percent_of_the_mean_size": 7.5, "mean_absolute_difference_in_changes_between_members_as_percent_of_their_mean_size": 18.0}}}, {"quantity": "the ballistic conductance per area along [001], in 1/(fΩ m²)", "methods_and_checks": ["Plane-wave DFT in VASP, for perfect, free-standing cuts through the crystal, relaxed in r²SCAN, and scaled to each other method's lattice. The cover has one atom in every 2 repeats of the bare film, or 7.0 per nm². It's perfectly ordered, so it changes the bands but scatters nothing. Its atoms lie 3.2 Å apart, in rows that are 4.5 Å apart and run at 55° to [1-1-1] and 0° to [001]. PBEsol+SOC has spin–orbit coupling. Sizes are nominal. The ballistic conductance counts the open channels at 300 K, and isn't a resistivity. It hasn't been checked against measurements."], "members": [{"member": "0.67 nm, of W6Cl", "note": "Cl atoms this close in their rows probably repel one another, so they bind more weakly than in a sparser cover, and their overlap may be much of the change in conductance.", "r²SCAN": 0.977, "PBEsol": 0.984, "RPBE": 0.959, "PBEsol+SOC": 0.841}, {"member": "1.12 nm, of W10Cl", "note": "Cl atoms this close in their rows probably repel one another, so they bind more weakly than in a sparser cover, and their overlap may be much of the change in conductance.", "r²SCAN": 0.805, "PBEsol": 0.837, "RPBE": 0.796, "PBEsol+SOC": 0.754}], "agreement": {"margin": 0.03, "all methods": {"on_each_member's_sign": {"agree": 2, "disagree": 0}, "on_each_pair's_order": {"agree": 1, "disagree": 0}}, "PBEsol against r²SCAN": {"on_each_member's_sign": {"agree": 2, "disagree": 0}, "on_each_pair's_order": {"agree": 1, "disagree": 0}, "mean_difference": 0.0195, "mean_absolute_difference_as_percent_of_the_mean_size": 2.2, "mean_absolute_difference_in_changes_between_members_as_percent_of_their_mean_size": 14.5}, "RPBE against r²SCAN": {"on_each_member's_sign": {"agree": 2, "disagree": 0}, "on_each_pair's_order": {"agree": 1, "disagree": 0}, "mean_difference": -0.0135, "mean_absolute_difference_as_percent_of_the_mean_size": 1.5, "mean_absolute_difference_in_changes_between_members_as_percent_of_their_mean_size": 5.2}, "PBEsol+SOC against r²SCAN": {"on_each_member's_sign": {"agree": 2, "disagree": 0}, "on_each_pair's_order": {"agree": 1, "disagree": 0}, "mean_difference": -0.0935, "mean_absolute_difference_as_percent_of_the_mean_size": 10.5, "mean_absolute_difference_in_changes_between_members_as_percent_of_their_mean_size": 49.4}}}, {"quantity": "the adsorption energy over half a molecule, in eV", "methods_and_checks": ["Plane-wave DFT in VASP, for perfect, free-standing cuts through the crystal, relaxed in r²SCAN, and scaled to each other method's lattice. The cover has one atom in every 2 repeats of the bare film, or 7.0 per nm². It's perfectly ordered, so it changes the bands but scatters nothing. Its atoms lie 3.2 Å apart, in rows that are 4.5 Å apart and run at 55° to [1-1-1] and 0° to [001]. PBEsol+SOC has spin–orbit coupling. Sizes are nominal. The ballistic conductance counts the open channels at 300 K, and isn't a resistivity. It hasn't been checked against measurements."], "members": [{"member": "0.67 nm, of W6Cl", "note": "Cl atoms this close in their rows probably repel one another, so they bind more weakly than in a sparser cover, and their overlap may be much of the change in conductance.", "r²SCAN": -2.66, "PBEsol": -2.65, "RPBE": -2.15}, {"member": "1.12 nm, of W10Cl", "note": "Cl atoms this close in their rows probably repel one another, so they bind more weakly than in a sparser cover, and their overlap may be much of the change in conductance.", "r²SCAN": -2.68, "PBEsol": -2.66, "RPBE": -2.16}], "agreement": {"margin": 0.03, "all methods": {"on_each_member's_sign": {"agree": 2, "disagree": 0}, "on_each_pair's_order": {"agree": 0, "disagree": 0, "too_close_to_tell": 1}}, "PBEsol against r²SCAN": {"on_each_member's_sign": {"agree": 2, "disagree": 0}, "on_each_pair's_order": {"agree": 0, "disagree": 0, "too_close_to_tell": 1}, "mean_difference": 0.015, "mean_absolute_difference_as_percent_of_the_mean_size": 0.6, "mean_absolute_difference_in_changes_between_members_as_percent_of_their_mean_size": null}, "RPBE against r²SCAN": {"on_each_member's_sign": {"agree": 2, "disagree": 0}, "on_each_pair's_order": {"agree": 0, "disagree": 0, "too_close_to_tell": 1}, "mean_difference": 0.515, "mean_absolute_difference_as_percent_of_the_mean_size": 19.3, "mean_absolute_difference_in_changes_between_members_as_percent_of_their_mean_size": null}}}]}